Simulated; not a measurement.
{"series": "Thermal ALD on HfSi(210) with SiH3Cl", "what_changes": "the metal's precursor", "about": "These values are gathered from the members' own records, and the series may have further members that aren't given here. A pair of members is compared in the methods that have both. The methods disagree on it if two put it in opposite orders, each by more than any stated margin, and it's otherwise too close to tell if one is within that margin. Signs are counted likewise. A percentage is null where the mean size is within the margin. Agreement between methods doesn't show that they're right.", "quantities": [{"quantity": "the lowest temperature at which one dose of the precursor by itself leaves a C atom a nm² in broken ligands, in K", "methods_and_checks": ["Our own mean-field simulations of thermal ALD on one face of the film, every 25 °C from 50 to 650 °C, with rate constants from plane-wave DFT: rev-vdW-DF2's structures and vibrations, and each functional's single points. Doses are 10 Pa of the precursor for 2 s and 100 Pa of each co-reactant for 10 s. optB88-vdW is close kin to rev-vdW-DF2, and RPBE has no dispersion, which can give a molecule a false barrier to landing. The model has only the film's own surface and buries free carbon only where a quantity says so, so it can miss the decomposition that ends a real window. It assumes that by-products never return, so that an uphill cycle can run, that a dose of Si or B limits itself, and that just one layer of a compound film can react in a cycle, and mixes freely. It also assumes that H and a co-reactant's own species don't crowd the precursor's, though in DFT's layers they do. Many windows rest on that, so a note gives rev-vdW-DF2's value with shared crowding where it differs. Each cycle has its own list of steps, whose choice can change a carbon-bearing precursor's growth hundreds of times, and decide whether there is any. A full layer can jam, since a step's products need their whole size in it, which can give a false lack of growth. Growth can be very sensitive to those sizes: making one residue 7% smaller cut one cycle's a hundredfold, and giving fragments that differ only in H their own sizes, in place of one, moved some onsets by over 200 K, in several functionals alike. Growth counts as the film's where it's near its composition, the precursor doesn't go on depositing with its residues, and no one foreign solid stays favoured, with over one atom a nm² of its foreign elements on the face, through all the doses (in unlimited growth, the precursor's) of the last cycle, or of most of the last ones where they swing. One usually is after some dose, so a real film may be impure. Growth doesn't count as self-limited where a longer dose of the precursor, or of a co-reactant with Al or Zn, was found to raise the deposit steeply, to several layers. All four functionals put every checked deposition from a halide, a carbonyl or RuO4 too far uphill, by about half of its enthalpy's mean size, so a lack of growth, or etching, may be false even where they agree. This model missed our pass mark against published processes (70% of each outcome right, and temperatures within 50 K, better than guessing their median and 75% in order). So did an earlier version, whose cases guided its changes. It ran at its own doses, on flat faces, and is fitted to no case, but wasn't built blind to any. Growth counted, self-limited or not, at any temperature that the paper tried, unless one foreign solid stayed favoured. The figures are rev-vdW-DF2's. Its new cases are too few for a pass. Of 6 processes that grew the metal, it grew it in 3, but all of those are just old cases with one more dose. In 6 that grew an oxide or a nitride, it grew no metal, but nothing else either. For 7 precursors, its temperatures of decomposition were a mean 219 K from the published ones (42% of the absolute temperature; +162 K with its sign), or 120 K (23%; +40 K) if their carbon can become graphite, against 85 K for guessing their median. Many of the published ones are only upper bounds, and one is disputed. On the old cases, which are no test of the changes, it grew the metal in 19 of the 24 that did (RPBE in 4, and rev-vdW-DF2 in 2 if every adsorbate crowds every other), and wrongly in 3 of the 11 that didn't. It was off by 78 K (16%; +58 K) in 18 lowest reported temperatures of growth, against 47 K for guessing, and by 267 K (50%; +255 K) in 8 of decomposition, or 126 K (24%; +37 K) with graphite, against 86 K. Temperatures outside 50 to 650 °C count as those ends, and without graphite 9 of the 15 precursors didn't decompose below 650 °C. Most of the processes that grew the metal burn the ligands of Ru, Rh or Ir, and none confirms the model's growth from a chloride, or of a silicide or an aluminide. The model also missed our pass mark on published processes for Co, Cu, Ni, Pt, W and four nitrides, with no silicide or aluminide among them. They were listed beforehand, but the model was then changed after runs on closely related cycles, and a few weren't calculated. In rev-vdW-DF2 it grew the metal in 13 of 15 that did (7 if every adsorbate crowds every other, and 4 in RPBE), though two of those were only a Cu precursor's own decomposition. The count stayed at 13 until more of nitrogen's steps were added, which made it 14, but that came after these results had been seen, so the gain is no test. It grew the metal in just 2 of 12 more that had been set aside as poorer tests. It grew a conducting nitride in 2 of 10 that did, and only from 450 °C. Of 28 that gave an oxide, another nitride or nothing, it wrongly grew the conductor in 11 (4 with that crowding), and nothing in 14. With O₂ or O₃ as the only co-reactant, all 12 processes of Co, Cu, Ni and W really gave oxides, but it gave the metal in 7. It was off by a mean 122 K (23% of the absolute temperature; +89 K with its sign) in 11 lowest reported temperatures of growth, most of all on the nitrides, against 79 K for guessing their median. In 11 temperatures of decomposition, many only bounds and none on Cu or Ni, it was off by 264 K (51%; +264 K), or 135 K (26%; +84 K) with graphite, against 66 K. Those figures count as 650 °C the 2 that didn't grow below that, and the 7 that didn't decompose (1 with graphite)."], "members": [{"member": "Hf(CH3)2Cp2", "note": "None up to 923 K in RPBE. Perhaps lower in optB88-vdW. With shared crowding, 373 K. The precursor's carbon has no sink in the model's main runs, so any that stays shuts the face, and limits the growth by assumption. A lack of deposition by the precursor alone, or a window's upper end, is therefore no sign that it's stable. In the other limit, if its carbon can also become graphite with no barrier, which may be too easy, the precursor alone first goes on depositing at 575 °C in rev-vdW-DF2. Only bare C atoms and chains become graphite, so any other fragments can jam the face, and delay that by over 100 K."}, {"member": "Hf(CH3O)(MeCp)2(CH3)", "note": "None up to 923 K in RPBE. Perhaps lower in rev-vdW-DF2. With shared crowding, 373 K. The precursor's carbon has no sink in the model's main runs, so any that stays shuts the face, and limits the growth by assumption. A lack of deposition by the precursor alone, or a window's upper end, is therefore no sign that it's stable. In the other limit, if its carbon can also become graphite with no barrier, which may be too easy, the precursor alone first goes on depositing at 650 °C in rev-vdW-DF2. Only bare C atoms and chains become graphite, so any other fragments can jam the face, and delay that by over 100 K.", "optB88-vdW": 373.0}, {"member": "Hf(N(CH3)2)3Cp", "note": "None up to 923 K in RPBE. Perhaps lower in rev-vdW-DF2. The precursor's carbon has no sink in the model's main runs, so any that stays shuts the face, and limits the growth by assumption. A lack of deposition by the precursor alone, or a window's upper end, is therefore no sign that it's stable. In the other limit, if its carbon can also become graphite with no barrier, which may be too easy, the precursor alone first goes on depositing at 575 °C in rev-vdW-DF2. Only bare C atoms and chains become graphite, so any other fragments can jam the face, and delay that by over 100 K.", "r²SCAN+rVV10": 423.0}, {"member": "Hf(N(CH3)2)4", "note": "None up to 923 K in RPBE. Perhaps lower in rev-vdW-DF2, r²SCAN+rVV10 and optB88-vdW. With shared crowding, 473 K. Any metal from the precursor by itself grows at this compound face's rates, though it would soon cover the face, so such growth may be false. The precursor's carbon has no sink in the model's main runs, so any that stays shuts the face, and limits the growth by assumption. A lack of deposition by the precursor alone, or a window's upper end, is therefore no sign that it's stable. In the other limit, if its carbon can also become graphite with no barrier, which may be too easy, the precursor alone first goes on depositing at 250 °C in rev-vdW-DF2. Only bare C atoms and chains become graphite, so any other fragments can jam the face, and delay that by over 100 K."}, {"member": "HfCp2Cl2", "note": "Perhaps lower in r²SCAN+rVV10 and optB88-vdW. With shared crowding, 373 K. The precursor's carbon has no sink in the model's main runs, so any that stays shuts the face, and limits the growth by assumption. A lack of deposition by the precursor alone, or a window's upper end, is therefore no sign that it's stable. In the other limit, if its carbon can also become graphite with no barrier, which may be too easy, the precursor alone first goes on depositing at 575 °C in rev-vdW-DF2. Only bare C atoms and chains become graphite, so any other fragments can jam the face, and delay that by over 100 K.", "RPBE": 723.0}, {"member": "HfCpCl3", "note": "None up to 923 K in RPBE. Perhaps lower in rev-vdW-DF2, r²SCAN+rVV10 and optB88-vdW. The precursor's carbon has no sink in the model's main runs, so any that stays shuts the face, and limits the growth by assumption. A lack of deposition by the precursor alone, or a window's upper end, is therefore no sign that it's stable. In the other limit, if its carbon can also become graphite with no barrier, which may be too easy, the precursor alone first goes on depositing at 575 °C in rev-vdW-DF2. Only bare C atoms and chains become graphite, so any other fragments can jam the face, and delay that by over 100 K."}]}, {"quantity": "the lowest temperature at which the precursor by itself goes on depositing if its carbon can also become graphite with no barrier, in K", "methods_and_checks": ["Our own mean-field simulations of thermal ALD on one face of the film, every 25 °C from 50 to 650 °C, with rate constants from plane-wave DFT: rev-vdW-DF2's structures and vibrations, and each functional's single points. Doses are 10 Pa of the precursor for 2 s and 100 Pa of each co-reactant for 10 s. optB88-vdW is close kin to rev-vdW-DF2, and RPBE has no dispersion, which can give a molecule a false barrier to landing. The model has only the film's own surface and buries free carbon only where a quantity says so, so it can miss the decomposition that ends a real window. It assumes that by-products never return, so that an uphill cycle can run, that a dose of Si or B limits itself, and that just one layer of a compound film can react in a cycle, and mixes freely. It also assumes that H and a co-reactant's own species don't crowd the precursor's, though in DFT's layers they do. Many windows rest on that, so a note gives rev-vdW-DF2's value with shared crowding where it differs. Each cycle has its own list of steps, whose choice can change a carbon-bearing precursor's growth hundreds of times, and decide whether there is any. A full layer can jam, since a step's products need their whole size in it, which can give a false lack of growth. Growth can be very sensitive to those sizes: making one residue 7% smaller cut one cycle's a hundredfold, and giving fragments that differ only in H their own sizes, in place of one, moved some onsets by over 200 K, in several functionals alike. Growth counts as the film's where it's near its composition, the precursor doesn't go on depositing with its residues, and no one foreign solid stays favoured, with over one atom a nm² of its foreign elements on the face, through all the doses (in unlimited growth, the precursor's) of the last cycle, or of most of the last ones where they swing. One usually is after some dose, so a real film may be impure. Growth doesn't count as self-limited where a longer dose of the precursor, or of a co-reactant with Al or Zn, was found to raise the deposit steeply, to several layers. All four functionals put every checked deposition from a halide, a carbonyl or RuO4 too far uphill, by about half of its enthalpy's mean size, so a lack of growth, or etching, may be false even where they agree. This model missed our pass mark against published processes (70% of each outcome right, and temperatures within 50 K, better than guessing their median and 75% in order). So did an earlier version, whose cases guided its changes. It ran at its own doses, on flat faces, and is fitted to no case, but wasn't built blind to any. Growth counted, self-limited or not, at any temperature that the paper tried, unless one foreign solid stayed favoured. The figures are rev-vdW-DF2's. Its new cases are too few for a pass. Of 6 processes that grew the metal, it grew it in 3, but all of those are just old cases with one more dose. In 6 that grew an oxide or a nitride, it grew no metal, but nothing else either. For 7 precursors, its temperatures of decomposition were a mean 219 K from the published ones (42% of the absolute temperature; +162 K with its sign), or 120 K (23%; +40 K) if their carbon can become graphite, against 85 K for guessing their median. Many of the published ones are only upper bounds, and one is disputed. On the old cases, which are no test of the changes, it grew the metal in 19 of the 24 that did (RPBE in 4, and rev-vdW-DF2 in 2 if every adsorbate crowds every other), and wrongly in 3 of the 11 that didn't. It was off by 78 K (16%; +58 K) in 18 lowest reported temperatures of growth, against 47 K for guessing, and by 267 K (50%; +255 K) in 8 of decomposition, or 126 K (24%; +37 K) with graphite, against 86 K. Temperatures outside 50 to 650 °C count as those ends, and without graphite 9 of the 15 precursors didn't decompose below 650 °C. Most of the processes that grew the metal burn the ligands of Ru, Rh or Ir, and none confirms the model's growth from a chloride, or of a silicide or an aluminide. The model also missed our pass mark on published processes for Co, Cu, Ni, Pt, W and four nitrides, with no silicide or aluminide among them. They were listed beforehand, but the model was then changed after runs on closely related cycles, and a few weren't calculated. In rev-vdW-DF2 it grew the metal in 13 of 15 that did (7 if every adsorbate crowds every other, and 4 in RPBE), though two of those were only a Cu precursor's own decomposition. The count stayed at 13 until more of nitrogen's steps were added, which made it 14, but that came after these results had been seen, so the gain is no test. It grew the metal in just 2 of 12 more that had been set aside as poorer tests. It grew a conducting nitride in 2 of 10 that did, and only from 450 °C. Of 28 that gave an oxide, another nitride or nothing, it wrongly grew the conductor in 11 (4 with that crowding), and nothing in 14. With O₂ or O₃ as the only co-reactant, all 12 processes of Co, Cu, Ni and W really gave oxides, but it gave the metal in 7. It was off by a mean 122 K (23% of the absolute temperature; +89 K with its sign) in 11 lowest reported temperatures of growth, most of all on the nitrides, against 79 K for guessing their median. In 11 temperatures of decomposition, many only bounds and none on Cu or Ni, it was off by 264 K (51%; +264 K), or 135 K (26%; +84 K) with graphite, against 66 K. Those figures count as 650 °C the 2 that didn't grow below that, and the 7 that didn't decompose (1 with graphite)."], "members": [{"member": "Hf(CH3)2Cp2", "note": "No temperature can be given in r²SCAN+rVV10 and RPBE. With shared crowding, 873 K. The precursor's carbon has no sink in the model's main runs, so any that stays shuts the face, and limits the growth by assumption. A lack of deposition by the precursor alone, or a window's upper end, is therefore no sign that it's stable. In the other limit, if its carbon can also become graphite with no barrier, which may be too easy, the precursor alone first goes on depositing at 575 °C in rev-vdW-DF2. Only bare C atoms and chains become graphite, so any other fragments can jam the face, and delay that by over 100 K.", "rev-vdW-DF2": 848.0, "optB88-vdW": 823.0}, {"member": "Hf(CH3O)(MeCp)2(CH3)", "note": "No temperature can be given in r²SCAN+rVV10 and RPBE. The precursor's carbon has no sink in the model's main runs, so any that stays shuts the face, and limits the growth by assumption. A lack of deposition by the precursor alone, or a window's upper end, is therefore no sign that it's stable. In the other limit, if its carbon can also become graphite with no barrier, which may be too easy, the precursor alone first goes on depositing at 650 °C in rev-vdW-DF2. Only bare C atoms and chains become graphite, so any other fragments can jam the face, and delay that by over 100 K.", "rev-vdW-DF2": 923.0, "optB88-vdW": 898.0}, {"member": "Hf(N(CH3)2)3Cp", "note": "No temperature can be given in RPBE. The precursor's carbon has no sink in the model's main runs, so any that stays shuts the face, and limits the growth by assumption. A lack of deposition by the precursor alone, or a window's upper end, is therefore no sign that it's stable. In the other limit, if its carbon can also become graphite with no barrier, which may be too easy, the precursor alone first goes on depositing at 575 °C in rev-vdW-DF2. Only bare C atoms and chains become graphite, so any other fragments can jam the face, and delay that by over 100 K.", "rev-vdW-DF2": 848.0, "r²SCAN+rVV10": 923.0, "optB88-vdW": 798.0}, {"member": "Hf(N(CH3)2)4", "note": "No temperature can be given in RPBE. With shared crowding, 548 K. Any metal from the precursor by itself grows at this compound face's rates, though it would soon cover the face, so such growth may be false. The precursor's carbon has no sink in the model's main runs, so any that stays shuts the face, and limits the growth by assumption. A lack of deposition by the precursor alone, or a window's upper end, is therefore no sign that it's stable. In the other limit, if its carbon can also become graphite with no barrier, which may be too easy, the precursor alone first goes on depositing at 250 °C in rev-vdW-DF2. Only bare C atoms and chains become graphite, so any other fragments can jam the face, and delay that by over 100 K.", "rev-vdW-DF2": 523.0, "r²SCAN+rVV10": 623.0, "optB88-vdW": 548.0}, {"member": "HfCp2Cl2", "note": "No temperature can be given in r²SCAN+rVV10. With shared crowding, 798 K. The precursor's carbon has no sink in the model's main runs, so any that stays shuts the face, and limits the growth by assumption. A lack of deposition by the precursor alone, or a window's upper end, is therefore no sign that it's stable. In the other limit, if its carbon can also become graphite with no barrier, which may be too easy, the precursor alone first goes on depositing at 575 °C in rev-vdW-DF2. Only bare C atoms and chains become graphite, so any other fragments can jam the face, and delay that by over 100 K.", "rev-vdW-DF2": 848.0, "optB88-vdW": 748.0, "RPBE": 823.0}, {"member": "HfCpCl3", "note": "No temperature can be given in r²SCAN+rVV10 and RPBE. The precursor's carbon has no sink in the model's main runs, so any that stays shuts the face, and limits the growth by assumption. A lack of deposition by the precursor alone, or a window's upper end, is therefore no sign that it's stable. In the other limit, if its carbon can also become graphite with no barrier, which may be too easy, the precursor alone first goes on depositing at 575 °C in rev-vdW-DF2. Only bare C atoms and chains become graphite, so any other fragments can jam the face, and delay that by over 100 K.", "rev-vdW-DF2": 848.0, "optB88-vdW": 798.0}], "agreement": {"margin": 25.0, "all methods but RPBE": {"on_each_member's_sign": {"agree": 6, "disagree": 0}, "on_each_pair's_order": {"agree": 9, "disagree": 0, "too_close_to_tell": 6}}, "all methods": {"on_each_member's_sign": {"agree": 6, "disagree": 0}, "on_each_pair's_order": {"agree": 9, "disagree": 0, "too_close_to_tell": 6}}, "optB88-vdW against rev-vdW-DF2": {"on_each_member's_sign": {"agree": 6, "disagree": 0}, "on_each_pair's_order": {"agree": 9, "disagree": 0, "too_close_to_tell": 6}, "mean_difference": -37.5, "mean_absolute_difference_as_percent_of_the_mean_size": 5.7, "mean_absolute_difference_in_changes_between_members_as_percent_of_their_mean_size": 36.2}, "r²SCAN+rVV10 against rev-vdW-DF2": {"on_each_member's_sign": {"agree": 2, "disagree": 0}, "on_each_pair's_order": {"agree": 1, "disagree": 0}, "mean_difference": 87.5, "mean_absolute_difference_as_percent_of_the_mean_size": 12.8, "mean_absolute_difference_in_changes_between_members_as_percent_of_their_mean_size": 7.7}}}, {"quantity": "the width of the film's window of self-limited growth up to 400 °C, in K (25 for each temperature in it)", "methods_and_checks": ["Our own mean-field simulations of thermal ALD on one face of the film, every 25 °C from 50 to 650 °C, with rate constants from plane-wave DFT: rev-vdW-DF2's structures and vibrations, and each functional's single points. Doses are 10 Pa of the precursor for 2 s and 100 Pa of each co-reactant for 10 s. optB88-vdW is close kin to rev-vdW-DF2, and RPBE has no dispersion, which can give a molecule a false barrier to landing. The model has only the film's own surface and buries free carbon only where a quantity says so, so it can miss the decomposition that ends a real window. It assumes that by-products never return, so that an uphill cycle can run, that a dose of Si or B limits itself, and that just one layer of a compound film can react in a cycle, and mixes freely. It also assumes that H and a co-reactant's own species don't crowd the precursor's, though in DFT's layers they do. Many windows rest on that, so a note gives rev-vdW-DF2's value with shared crowding where it differs. Each cycle has its own list of steps, whose choice can change a carbon-bearing precursor's growth hundreds of times, and decide whether there is any. A full layer can jam, since a step's products need their whole size in it, which can give a false lack of growth. Growth can be very sensitive to those sizes: making one residue 7% smaller cut one cycle's a hundredfold, and giving fragments that differ only in H their own sizes, in place of one, moved some onsets by over 200 K, in several functionals alike. Growth counts as the film's where it's near its composition, the precursor doesn't go on depositing with its residues, and no one foreign solid stays favoured, with over one atom a nm² of its foreign elements on the face, through all the doses (in unlimited growth, the precursor's) of the last cycle, or of most of the last ones where they swing. One usually is after some dose, so a real film may be impure. Growth doesn't count as self-limited where a longer dose of the precursor, or of a co-reactant with Al or Zn, was found to raise the deposit steeply, to several layers. All four functionals put every checked deposition from a halide, a carbonyl or RuO4 too far uphill, by about half of its enthalpy's mean size, so a lack of growth, or etching, may be false even where they agree. This model missed our pass mark against published processes (70% of each outcome right, and temperatures within 50 K, better than guessing their median and 75% in order). So did an earlier version, whose cases guided its changes. It ran at its own doses, on flat faces, and is fitted to no case, but wasn't built blind to any. Growth counted, self-limited or not, at any temperature that the paper tried, unless one foreign solid stayed favoured. The figures are rev-vdW-DF2's. Its new cases are too few for a pass. Of 6 processes that grew the metal, it grew it in 3, but all of those are just old cases with one more dose. In 6 that grew an oxide or a nitride, it grew no metal, but nothing else either. For 7 precursors, its temperatures of decomposition were a mean 219 K from the published ones (42% of the absolute temperature; +162 K with its sign), or 120 K (23%; +40 K) if their carbon can become graphite, against 85 K for guessing their median. Many of the published ones are only upper bounds, and one is disputed. On the old cases, which are no test of the changes, it grew the metal in 19 of the 24 that did (RPBE in 4, and rev-vdW-DF2 in 2 if every adsorbate crowds every other), and wrongly in 3 of the 11 that didn't. It was off by 78 K (16%; +58 K) in 18 lowest reported temperatures of growth, against 47 K for guessing, and by 267 K (50%; +255 K) in 8 of decomposition, or 126 K (24%; +37 K) with graphite, against 86 K. Temperatures outside 50 to 650 °C count as those ends, and without graphite 9 of the 15 precursors didn't decompose below 650 °C. Most of the processes that grew the metal burn the ligands of Ru, Rh or Ir, and none confirms the model's growth from a chloride, or of a silicide or an aluminide. The model also missed our pass mark on published processes for Co, Cu, Ni, Pt, W and four nitrides, with no silicide or aluminide among them. They were listed beforehand, but the model was then changed after runs on closely related cycles, and a few weren't calculated. In rev-vdW-DF2 it grew the metal in 13 of 15 that did (7 if every adsorbate crowds every other, and 4 in RPBE), though two of those were only a Cu precursor's own decomposition. The count stayed at 13 until more of nitrogen's steps were added, which made it 14, but that came after these results had been seen, so the gain is no test. It grew the metal in just 2 of 12 more that had been set aside as poorer tests. It grew a conducting nitride in 2 of 10 that did, and only from 450 °C. Of 28 that gave an oxide, another nitride or nothing, it wrongly grew the conductor in 11 (4 with that crowding), and nothing in 14. With O₂ or O₃ as the only co-reactant, all 12 processes of Co, Cu, Ni and W really gave oxides, but it gave the metal in 7. It was off by a mean 122 K (23% of the absolute temperature; +89 K with its sign) in 11 lowest reported temperatures of growth, most of all on the nitrides, against 79 K for guessing their median. In 11 temperatures of decomposition, many only bounds and none on Cu or Ni, it was off by 264 K (51%; +264 K), or 135 K (26%; +84 K) with graphite, against 66 K. Those figures count as 650 °C the 2 that didn't grow below that, and the 7 that didn't decompose (1 with graphite)."], "members": [{"member": "Hf(CH3)2Cp2", "note": "The precursor's carbon has no sink in the model's main runs, so any that stays shuts the face, and limits the growth by assumption. A lack of deposition by the precursor alone, or a window's upper end, is therefore no sign that it's stable. In the other limit, if its carbon can also become graphite with no barrier, which may be too easy, the precursor alone first goes on depositing at 575 °C in rev-vdW-DF2. Only bare C atoms and chains become graphite, so any other fragments can jam the face, and delay that by over 100 K.", "rev-vdW-DF2": 0.0, "r²SCAN+rVV10": 0.0, "optB88-vdW": 0.0, "RPBE": 0.0}, {"member": "Hf(CH3O)(MeCp)2(CH3)", "note": "The precursor's carbon has no sink in the model's main runs, so any that stays shuts the face, and limits the growth by assumption. A lack of deposition by the precursor alone, or a window's upper end, is therefore no sign that it's stable. In the other limit, if its carbon can also become graphite with no barrier, which may be too easy, the precursor alone first goes on depositing at 650 °C in rev-vdW-DF2. Only bare C atoms and chains become graphite, so any other fragments can jam the face, and delay that by over 100 K.", "rev-vdW-DF2": 0.0, "r²SCAN+rVV10": 0.0, "optB88-vdW": 0.0, "RPBE": 0.0}, {"member": "Hf(N(CH3)2)3Cp", "note": "The precursor's carbon has no sink in the model's main runs, so any that stays shuts the face, and limits the growth by assumption. A lack of deposition by the precursor alone, or a window's upper end, is therefore no sign that it's stable. In the other limit, if its carbon can also become graphite with no barrier, which may be too easy, the precursor alone first goes on depositing at 575 °C in rev-vdW-DF2. Only bare C atoms and chains become graphite, so any other fragments can jam the face, and delay that by over 100 K.", "rev-vdW-DF2": 0.0, "r²SCAN+rVV10": 0.0, "optB88-vdW": 0.0, "RPBE": 0.0}, {"member": "Hf(N(CH3)2)4", "note": "Any metal from the precursor by itself grows at this compound face's rates, though it would soon cover the face, so such growth may be false. The precursor's carbon has no sink in the model's main runs, so any that stays shuts the face, and limits the growth by assumption. A lack of deposition by the precursor alone, or a window's upper end, is therefore no sign that it's stable. In the other limit, if its carbon can also become graphite with no barrier, which may be too easy, the precursor alone first goes on depositing at 250 °C in rev-vdW-DF2. Only bare C atoms and chains become graphite, so any other fragments can jam the face, and delay that by over 100 K. ", "rev-vdW-DF2": 0.0, "r²SCAN+rVV10": 0.0, "optB88-vdW": 0.0, "RPBE": 0.0}, {"member": "HfBr4", "rev-vdW-DF2": 0.0, "r²SCAN+rVV10": 0.0, "optB88-vdW": 0.0, "RPBE": 0.0}, {"member": "HfCl4", "rev-vdW-DF2": 0.0, "r²SCAN+rVV10": 0.0, "optB88-vdW": 0.0, "RPBE": 0.0}, {"member": "HfCp2Cl2", "note": "The precursor's carbon has no sink in the model's main runs, so any that stays shuts the face, and limits the growth by assumption. A lack of deposition by the precursor alone, or a window's upper end, is therefore no sign that it's stable. In the other limit, if its carbon can also become graphite with no barrier, which may be too easy, the precursor alone first goes on depositing at 575 °C in rev-vdW-DF2. Only bare C atoms and chains become graphite, so any other fragments can jam the face, and delay that by over 100 K.", "rev-vdW-DF2": 0.0, "r²SCAN+rVV10": 0.0, "optB88-vdW": 0.0, "RPBE": 0.0}, {"member": "HfCpCl3", "note": "The precursor's carbon has no sink in the model's main runs, so any that stays shuts the face, and limits the growth by assumption. A lack of deposition by the precursor alone, or a window's upper end, is therefore no sign that it's stable. In the other limit, if its carbon can also become graphite with no barrier, which may be too easy, the precursor alone first goes on depositing at 575 °C in rev-vdW-DF2. Only bare C atoms and chains become graphite, so any other fragments can jam the face, and delay that by over 100 K.", "rev-vdW-DF2": 0.0, "r²SCAN+rVV10": 0.0, "optB88-vdW": 0.0, "RPBE": 0.0}, {"member": "HfF4", "note": "HfF3 leaves as fast as its vapour pressure in the model allows at 575 to 625 °C in r²SCAN+rVV10. That rate is an upper bound, and the pressure can be several powers of ten off, so any etching, onset or end of growth there is unsure. In rev-vdW-DF2 HfF4's dose is over 10,000 times its vapour pressure at 50 to 225 °C, so it would probably just condense there. The model doesn't let it, so any growth there may be false.", "rev-vdW-DF2": 0.0, "r²SCAN+rVV10": 0.0, "optB88-vdW": 0.0, "RPBE": 0.0}, {"member": "HfI4", "rev-vdW-DF2": 0.0, "r²SCAN+rVV10": 0.0, "optB88-vdW": 0.0, "RPBE": 0.0}], "agreement": {"margin": 25.0, "all methods but RPBE": {"on_each_member's_sign": {"agree": 0, "disagree": 0, "too_close_to_tell": 10}, "on_each_pair's_order": {"agree": 0, "disagree": 0, "too_close_to_tell": 45}}, "all methods": {"on_each_member's_sign": {"agree": 0, "disagree": 0, "too_close_to_tell": 10}, "on_each_pair's_order": {"agree": 0, "disagree": 0, "too_close_to_tell": 45}}, "r²SCAN+rVV10 against rev-vdW-DF2": {"on_each_member's_sign": {"agree": 0, "disagree": 0, "too_close_to_tell": 10}, "on_each_pair's_order": {"agree": 0, "disagree": 0, "too_close_to_tell": 45}, "mean_difference": 0.0, "mean_absolute_difference_as_percent_of_the_mean_size": null, "mean_absolute_difference_in_changes_between_members_as_percent_of_their_mean_size": null}, "optB88-vdW against rev-vdW-DF2": {"on_each_member's_sign": {"agree": 0, "disagree": 0, "too_close_to_tell": 10}, "on_each_pair's_order": {"agree": 0, "disagree": 0, "too_close_to_tell": 45}, "mean_difference": 0.0, "mean_absolute_difference_as_percent_of_the_mean_size": null, "mean_absolute_difference_in_changes_between_members_as_percent_of_their_mean_size": null}, "RPBE against rev-vdW-DF2": {"on_each_member's_sign": {"agree": 0, "disagree": 0, "too_close_to_tell": 10}, "on_each_pair's_order": {"agree": 0, "disagree": 0, "too_close_to_tell": 45}, "mean_difference": 0.0, "mean_absolute_difference_as_percent_of_the_mean_size": null, "mean_absolute_difference_in_changes_between_members_as_percent_of_their_mean_size": null}}}]}